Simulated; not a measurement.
{"reaction": "CH3C(O)OH + SiH(OSiH3)3 → H2 + Si(OSiH3)3(OC(O)(CH3))", "site": "SiH(OSiH3)3 stands for a hydride. The surface is silica.", "what": "Exchange. It breaks H–O and Si–H, and makes H–H and Si–O.", "about": "In area-selective deposition, unwanted growth often starts at a few sites or flaws of the surface that should stay bare. This is one first reaction at such a site, of a precursor, a fragment of one, an inhibitor, a co-reactant or a by-product. The second reactant is a small molecule that stands for one site of a surface, and its other groups only cap the bonds that would go on into the solid. It's free in the gas, so it lacks the solid's stiffness, crowding and neighbouring sites, and a cap that bends round and binds can set a value or a trend. Each molecule is taken as a monomer, though some dimerise, as many of Al's do. The entropies and rates are those of two free molecules, so they don't give a chance of sticking to a surface. The reaction was listed by rule, so the same pair may react faster in another way, and its molecules may never have been made. A complex may be held by a cap, and needn't be the lowest. Formulas show which atoms were joined at the start, and no multiple bonds.", "method": {"program": "PySCF 2.15.1, in Gaussian basis sets with density fitting. Elements beyond Kr have scalar-relativistic core potentials, and lighter ones no relativity.", "search": "The learned potential OrbMol-v2 searched each molecule's shapes, conformers and spins. It sought the path from random guesses with the bonds half made, and by drawing the free molecules together, and followed each saddle down on both sides. Isomers of one complex are taken to interconvert freely.", "structures": "The lowest few forms of each molecule and the lowest path's saddles were relaxed in ωB97X-D3(BJ), in def2-TZVP with def2-SVP on C and H. So were that path's intermediates, and the reactants' complex and the deepest one where the potential binds them by over 34 kJ/mol, in one whole spin. That functional also gave the harmonic vibrations (by finite differences), the dipoles, the Mayer bond orders and the Hirshfeld charges, whose free atoms are spherical, spin-restricted Hartree–Fock ones.", "energies": "Single points on those structures in def2-TZVPD, with no counterpoise correction. ωB97M-V is the main method, and each molecule has the spin that is lowest in it. Open shells are unrestricted, and so is a singlet saddle, pair's complex or molecule with a partly filled d shell, where ωB97X-D3(BJ) finds that lower. Those states were tested for stability only in that functional, from which the others start. The d⁰ molecules of Cr, Ru and Os were tested too, unless a doubt says otherwise, but are taken as open shells only where all four functionals prefer that by 8 kJ/mol or more, since exact exchange favours it. Other singlet molecules are restricted and untested. r²SCAN has no exact exchange, and usually puts barriers too low. Spin–orbit coupling is left out, but for the levels of free O, OH and halogen atoms, which are from separate first-order PBE0 runs in our DFT code.", "thermal_terms": "Ideal gases at 1 bar, of rigid rotors with unscaled harmonic vibrations, each in one conformer. The entropy of modes under about 100 cm⁻¹ is damped by Grimme's formula. All the methods share these terms.", "rates": "Transition-state theory from the free reactants over each saddle, with Eckart's tunnelling. That is in series with their meeting, as hard spheres 5 Å across, and with the products' parting, by detailed balance with such a meeting (or for a single product, with its falling apart at kT/h). They're forward rates, in the limit of high pressure, with any complex in a steady state. An error of 10 kJ/mol changes one eightfold at 300 °C. The shared entropies' error can be tenfold too, and isn't in the spread."}, "known_errors": ["Against measurements on small molecules, ωB97M-V missed three of our five marks. Its reaction enthalpies are off by 7 kJ/mol on average (8%) in 27 cases with no transition metal, which passed, and by 20 (24%) in 14 with one, which missed. Its 16 rates of abstraction are off threefold on average, which passed. Its 12 other rates are off twentyfold, and their changes between like cases by 106%, which missed. The worst are its only two of transition metals: Ti(NMe2)4 with NH3 is ten million times too slow, for no known reason, and Fe(CO)4 with H2, which changes spin, 20,000 times too fast. Its 20 activation energies are off by 7 kJ/mol (42%), which missed. In that order CCSD(T), which lacks that Ti case, is off by 6%, 16%, elevenfold, eightfold and 21%. Four more cases have no calculated rate. Nearly all the rates are of silanes and germanes, and none is of Mo, W, Ru, Rh or Ir, nor of an exchange between centres, a silylation, an addition to an oxo or a transfer of O.", "In 47 random cases with a rate, most of them small, a separate search from other random starts gave one over ten times higher in 1 (2%), by 300,000 times, and over ten times lower in 2.", "DFT refines only the potential's lowest saddle for a stage, unless that fails. ", "No site's model was checked against a measurement on a surface. So a small difference between two sites may be chance."], "molecules": {"CH3C(O)OH": {"spin": "singlet", "reacting_bonds": ["H–O 0.97 Å, order 0.95"], "dipole_D": 1.77, "symmetry_number": 1}, "SiH(OSiH3)3": {"spin": "singlet", "reacting_bonds": ["Si–H 1.47 Å, order 0.97"], "charges_e": ["Si +0.56"], "dipole_D": 0.9, "symmetry_number": 3}, "H2": {"spin": "singlet", "reacting_bonds": ["H–H 0.76 Å, order 1.00"], "dipole_D": 0.0, "symmetry_number": 2}, "Si(OSiH3)3(OC(O)(CH3))": {"spin": "singlet", "reacting_bonds": ["Si–O 1.68 Å, order 1.03; summed over that group's 2 donor atoms, 1.11"], "charges_e": ["Si +0.62"], "dipole_D": 1.88, "symmetry_number": 1}}, "reaction_enthalpy_at_298_K_kJ_mol": {"ωB97M-V": -110.3, "PW6B95-D3(BJ)": -107.9, "PBE0-D3(BJ)": -99.3, "r²SCAN-D4": -113.9, "range": "14.6 kJ/mol, 14% of their mean size", "signs": "agree"}, "of_which_zero_point_kJ_mol": -19.4, "reaction_entropy_at_298_K_J_mol_K": -61.5, "ωB97M-V_reaction_free_energy_at_1_bar_kJ_mol": {"100 °C": -87.3, "200 °C": -81.7, "300 °C": -76.4, "400 °C": -71.5}, "paths": [{"whole_spin": "singlet", "tries": 224, "path": "The lowest found. A lower one may exist.", "stages": [{"saddle_between": "the reactants' complex and the products' complex, by descents on the potential, whose saddle is like this one", "imaginary_mode_cm-1": "477i", "enthalpy_over_the_free_reactants_at_298_K_kJ_mol": {"ωB97M-V": 76.0, "PW6B95-D3(BJ)": 76.3, "PBE0-D3(BJ)": 67.1, "r²SCAN-D4": 58.5, "range": "17.8 kJ/mol, 26% of their mean size", "signs": "agree"}, "of_which_zero_point_kJ_mol": -2.4, "entropy_at_298_K_J_mol_K": -192.0, "parting": ["H–O 1.13 Å, order 0.57", "Si–H 1.62 Å, order 0.59"], "forming": ["H–H 1.09 Å, order 0.36", "Si–O 1.82 Å, order 0.70; summed over that group's 2 donor atoms, 0.72"], "charge_on_the_first_reactants_atoms_e": 0.23, "structure_Å": "C 0.00 0.00 0.00; H -0.14 0.61 0.90; H -0.97 -0.22 -0.47; H 0.47 -0.96 0.25; C 0.87 0.70 -0.99; O 1.10 0.12 -2.10; O 1.35 1.84 -0.71; H 1.99 2.05 -1.62; Si 4.35 -0.87 -4.45; H 3.88 -2.20 -3.98; H 5.81 -0.78 -4.22; H 4.08 -0.74 -5.91; O 3.66 0.36 -3.59; Si 2.07 0.76 -3.51; H 2.55 1.97 -2.55; O 1.33 1.91 -4.43; Si 0.52 1.69 -5.85; H 0.11 3.04 -6.31; H -0.71 0.87 -5.65; H 1.38 1.07 -6.88; O 1.51 -0.57 -4.39; Si 0.53 -1.86 -4.17; H 0.46 -2.61 -5.45; H -0.84 -1.45 -3.77; H 1.07 -2.77 -3.11"}], "lowest_complexes_found": [{"what": "the reactants' complex", "enthalpy_over_the_free_reactants_at_298_K_kJ_mol": {"ωB97M-V": -32.3, "PW6B95-D3(BJ)": -28.0, "PBE0-D3(BJ)": -31.0, "r²SCAN-D4": -33.2, "range": "5.2 kJ/mol, 17% of their mean size", "signs": "agree"}, "entropy_at_298_K_J_mol_K": -160.1, "parting": ["H–O 0.98 Å, order 0.94", "Si–H 1.46 Å, order 0.99"], "forming": ["H–H 3.28 Å, order 0.00", "Si–O 3.00 Å, order 0.06"], "charge_on_the_first_reactants_atoms_e": 0.03}]}], "rates": {"°C": [100, 200, 300, 400], "log10_rate_constant_cm3_per_molecule_and_s": {"ωB97M-V": [-27.0, -24.6, -23.0, -21.8], "PW6B95-D3(BJ)": [-27.1, -24.6, -23.0, -21.8], "PBE0-D3(BJ)": [-25.8, -23.6, -22.2, -21.1], "r²SCAN-D4": [-24.6, -22.7, -21.4, -20.5], "range": [2.5, 1.9, 1.6, 1.3]}, "ωB97M-V_log10_chance_per_collision": [-17.5, -15.2, -13.6, -12.5], "ωB97M-V_limited_at_300_°C_by": "a saddle", "ωB97M-V_tunnelling_factor_at_the_highest_saddle": [1.2, 1.1, 1.1, 1.0]}, "run_times": ["search over shapes, conformers and spins, with the learned potential OrbMol-v2, 4 runs (2 to 23 atoms): 12 to 189 s each on 4 vCPUs (AMD EPYC, Intel Xeon).", "ωB97X-D3(BJ) relaxations and vibrations, and single points in four functionals, in PySCF, 2 runs (2 to 8 atoms): 8 to 142 s each on 4 vCPUs (AMD EPYC).", "ωB97X-D3(BJ) relaxations and vibrations, and single points in four functionals, in PySCF (17 atoms): 1,118 s on 8 vCPUs (AMD EPYC).", "ωB97X-D3(BJ) relaxations and vibrations, and single points in four functionals, in PySCF (23 atoms): 3,399 s on 16 vCPUs (AMD EPYC).", "search for a reaction's path, with the learned potential OrbMol-v2, 2 runs (25 atoms): 544 to 1,395 s each on 16 vCPUs (AMD EPYC, Intel Xeon).", "ωB97X-D3(BJ) saddle search and vibrations, and single points in four functionals, in PySCF (25 atoms): 3,427 s on 16 vCPUs (AMD EPYC).", "ωB97X-D3(BJ) relaxation of a complex, its vibrations, and single points in four functionals, in PySCF (25 atoms): 3,831 s on 16 vCPUs (AMD EPYC)."]}